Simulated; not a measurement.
{"material": "Im-3m Nb(110) on I-42d CuInSe₂(101)", "family": "metals on semiconductors and insulators", "design": {"substrate": "CuInSe2", "film": "Nb", "fit": 1}, "method": "One abrupt interface between two stoichiometric slabs in vacuum, at 0 K, with the film strained to the substrate. Indices are on the axes of each space group's standard setting. Each crystal was relaxed beforehand in r²SCAN+rVV10 in VASP. The learned potential PET-MAD ranked its faces and endings, and with D3 chose the arrangement, and but for magnetic metals and some other magnets set the film's thinning and inner displacements and each slab's far face, which DFT holds as they are. r²SCAN+rVV10 in our DFT code (PAW, 480 eV, dipole correction) relaxed up to 6 Å on each side of the interface, and the same atoms of each slab alone, for up to three pairs of endings. The values are those of the pair with the highest work of separation less the cost of its two cuts, which is the potential's less what the bare slabs gain in DFT. Band edges are those of the unstrained bulk crystals in HSE06, plus any spin–orbit shift from r²SCAN in VASP, lined up by the atoms' potentials in each slab's middle, and followed to the interface along any field there.", "check_against_measurements": {"summary": "The barriers were compared with published measurements on 249 pairs, whatever face was measured and with a pair's two barriers related by its measured gap, and were 0.45 eV off for electrons and 0.53 for holes (root mean square), with the largest misses on wide gaps. Their differences between two substrates under one metal beat predicting none, though for electrons only narrowly without the gaps of over 5 eV, but those between two metals on one substrate didn't: they were 0.44 eV off against 0.38, though 70% of those measured at 0.2 eV or more had the right sign. The works were compared with those of 62 pairs, mostly from liquid drops on ceramics or glass and then raised by 28% (the median by which the solid metals' calculated surface energies exceed their liquids' measured surface tensions), and were 0.76 J/m² too high on average, most of all on nitrides, SiC and diamond, and their differences were worse than predicting none (1.04 against 0.54 J/m²). The dipole is unchecked. Where two metals' barriers were calculated to differ by 0.65 eV or more, the measured difference was typically a third of that, so a ranking of metals is the calculation's, and may not hold in real contacts. The 25 electron barriers that were calculated at 0.6 eV or less, with 1.5 eV or more for holes, were 0.5 eV too low on average. About a fifth of the library was added after this comparison: most of its magnets, ordered alloys and semimetals, every crystal of over 24 atoms, and those with Pr, Nd or a noble gas. Eleven electron barriers with those metals, seven of them Cr's, were then 0.77 eV off, or 0.43 without Cr on BN, which was 2.2 eV too low. Three more were stopped unfinished.", "properties": {"electron barrier": {"bar": "missed, with an error in a change of substrate of 0.63 eV, against a bar of 0.40 and 1.31 for predicting no change", "least_change_taken_as_resolved": "0.65 eV"}, "hole barrier": {"bar": "missed, with an error in a change of substrate of 0.80 eV, against a bar of 0.40 and 1.71 for predicting no change", "least_change_taken_as_resolved": "0.8 eV"}}, "failed": {"a barrier's change between two metals on one substrate": "an error of 0.44 eV, against a bar of 0.40 and 0.38 for predicting no change", "work of separation": "an error in a change of 1.04 J/m², against a bar of 0.45 and 0.54 for predicting no change"}}, "known_limit": "Against measurements of liquid metals on crystals with a gap, this method's works of separation did worse than predicting no change. They are those of ideal, clean faces, and can be many times the measured ones, above all on diamond, SiC and nitrides. Our DFT code often warns that a k-mesh, which is shifted off Γ, lacks the crystal's symmetry. For 107 bulk crystals with that warning, the HSE06 gaps were within 0.1 eV of VASP's. Its effect on the slabs is untested.", "warnings": ["Nothing tests how far the two crystals would react in time, or whether this interface could be grown. Other faces, endings or oxygen contents can give very different values."], "caution": "Some of these results are doubtful; see the notes after them.", "substrate": {"formula": "CuInSe2", "space_group": "I-42d", "lattice_lengths_A": [5.786, 5.786, 11.613], "face": "(101)", "cells_in_the_ending": 1, "outer_planes_before_relaxing": "Cu, Se at 0.6 Å, Cu at 1.3 Å, Se at 1.8 Å", "on_the_relaxed_bare_face": "each element's outermost atom lies at a depth of 0.0 Å for Se, 0.7 Å for Cu and 2.2 Å for In", "hse06_gap_eV": 0.74, "r2scan_rvv10_gap_without_spin_orbit_coupling_eV": 0.03, "spin_orbit_coupling_included": true, "bare_ionisation_energy_eV": 5.58, "bare_electron_affinity_eV": 4.84}, "film": {"formula": "Nb", "space_group": "Im-3m", "lattice_lengths_A": [3.294, 3.294, 3.294], "face": "(110)", "cells_in_the_ending": 1, "outer_planes_before_relaxing": "Nb, Nb at 2.3 Å", "note": "The lattice lengths are the unstrained crystal's, and the bare levels the strained film's.", "bare_work_function_eV": 4.73}, "fit": "10 cells of Nb(110) on 2 of CuInSe₂(101), with [3-31] along [11-1], in 75.1 Å² and 130 atoms; the film is strained by −0.4% and −1.8% in the plane and +1.8% along its normal", "values": {"electron_barrier_eV": 0.29, "hole_barrier_eV": 0.45, "work_of_separation_J_per_m2": 2.72, "shortest_distance_across_A": 2.54, "interface_dipole_eV": -0.4}, "standard_errors": {"electron_barrier_eV": 0.2, "hole_barrier_eV": 0.2, "interface_dipole_eV": 0.2}, "definitions": {"electron_barrier_eV": "The substrate's conduction edge less the Fermi level.", "hole_barrier_eV": "The Fermi level less the substrate's valence edge.", "work_of_separation_J_per_m2": "The energy to part the interface into two relaxed slabs, with the film still strained.", "shortest_distance_across_A": "The shortest distance between an atom of the substrate and one of the film.", "interface_dipole_eV": "How far joining raises the film's levels against the substrate's, from where a common vacuum level puts them.", "standard_errors": "Rough allowances for tied endings, a field in a slab, charge in r²SCAN's bands or a semimetal's gap on the k-mesh. They aren't statistical, and leave out the method's own error."}, "search": ["the learned potential PET-MAD, with D3's dispersion, relaxed 32 placings of 2 pairs of endings, and has a work of separation of 2.71 J/m² for this one", "CuInSe₂ ends, before relaxing and in one cell of its face, in Cu, Se at 0.6 Å, Cu at 1.3 Å, Se at 1.8 Å"], "other_endings": ["in the same DFT with CuInSe₂ ending in Se, In at 0.8 Å, Se at 1.5 Å, In at 2.1 Å, which ranks 0.15 J/m² behind: electron barrier 0.06 eV, hole barrier 0.68 eV, dipole −0.24 eV and work of separation 2.57 J/m², with a bare ionisation energy of 5.65 eV for CuInSe₂ and Nb–Se nearest across (its joined cell's furthest atom, of In, moved 1.79 Å; less sure, for charge in r²SCAN's own bands, a rearranged joined cell and the start of a reaction or of mixing)"], "bonding": "shortest distance across 2.54 Å (Nb–Se, the film's atom first); contacts within 1.17 times their covalent radii and 0.7 Å of both atoms' shortest: Nb–Se 18.6 per nm² at 2.54–3.11 Å, Nb–Cu 18.6 per nm² at 2.62–3.31 Å", "structure": {"cell_A": [[-2.893, 6.487, 0.0], [-8.679, -6.487, 0.0], [0.0, 0.0, 50.4]], "symbols": "Se In Se In Se Cu Se Cu Se In Se In Se Cu Se Cu Se In Se In Se Cu Se Cu Se In Se In Se Cu Se Cu Se In Se In Se Cu Se Cu Se In Se In Se Cu Se Cu Se In Se In Se Cu Se Cu Se In Se In Se Cu Se Cu Se In Se In Se Cu Se Cu Se In Se In Se Cu Se Cu Nb Nb Nb Nb Nb Nb Nb Nb Nb Nb Nb Nb Nb Nb Nb Nb Nb Nb Nb Nb Nb Nb Nb Nb Nb Nb Nb Nb Nb Nb Nb Nb Nb Nb Nb Nb Nb Nb Nb Nb Nb Nb Nb Nb Nb Nb Nb Nb Nb Nb", "substrate_atoms": 80, "positions_from_the_learned_potential_A": [[-7.29, -0.69, 7.36], [-2.46, 1.17, 8.73], [-9.86, -3.13, 8.52], [-2.87, 5.16, 9.3], [-4.47, 0.78, 10.26], [-8.82, -3.77, 10.58], [-7.39, -1.92, 11.29], [-2.88, 0.03, 11.92], [-1.46, 1.92, 12.45], [-2.89, 3.94, 13.24], [-9.95, -0.6, 13.89], [-8.68, -5.14, 14.54], [-7.23, -3.12, 15.34], [-8.68, -1.25, 15.83], [-1.62, 0.69, 16.48], [-2.89, 2.64, 17.13], [-10.13, -1.99, 17.62], [-8.68, -6.45, 18.42], [-4.16, 1.98, 19.07], [-8.68, -2.56, 19.72], [-7.23, -0.54, 20.52], [-2.89, 1.33, 21.01], [-1.62, 3.27, 21.66], [-2.89, 5.22, 22.31], [-4.34, 0.59, 22.8], [-8.68, -3.87, 23.6], [-7.06, -1.93, 24.25], [-2.89, 0.02, 24.9], [-1.45, 2.04, 25.7], [-2.89, 3.91, 26.19], [-10.3, -0.64, 26.84], [-8.74, -5.26, 27.54], [-4.33, 3.2, 27.99], [-8.89, -1.51, 28.98], [-1.53, 0.5, 29.3], [-2.45, 3.01, 29.8], [-11.04, -0.79, 31.8], [-7.83, -0.43, 31.53], [-4.49, 0.16, 31.83], [-9.19, -2.63, 31.44], [-1.51, -0.69, 7.36], [-8.24, 1.17, 8.73], [-6.97, 3.36, 8.52], [-5.76, -1.33, 9.3], [-10.25, 0.78, 10.26], [-5.93, 2.71, 10.58], [-4.49, 4.57, 11.29], [-8.66, 0.03, 11.92], [-7.24, 1.92, 12.45], [-5.79, -2.54, 13.24], [-4.16, -0.6, 13.89], [-5.79, 1.35, 14.54], [-4.34, 3.37, 15.34], [-2.89, -1.25, 15.83], [-7.41, 0.69, 16.48], [-5.79, -3.85, 17.13], [-4.34, -1.99, 17.62], [-5.79, 0.04, 18.42], [-7.06, -4.51, 19.07], [-5.79, 3.93, 19.72], [-1.45, -0.54, 20.52], [-8.68, 1.33, 21.01], [-4.51, -3.22, 21.66], [-5.79, -1.27, 22.31], [-10.13, 0.59, 22.8], [-5.79, 2.62, 23.6], [-4.16, 4.56, 24.25], [-8.68, 0.02, 24.9], [-7.23, 2.04, 25.7], [-5.79, -2.58, 26.19], [-4.51, -0.64, 26.84], [-5.71, 1.32, 27.48], [-7.35, -3.32, 27.81], [-3.19, -1.51, 28.95], [-7.2, 0.69, 29.37], [-5.35, -3.3, 29.46], [-5.25, 3.97, 31.65], [-1.71, 1.23, 31.62], [-7.0, -4.06, 31.6], [-6.48, 1.7, 31.52], [-8.28, 1.94, 43.04], [-6.97, -4.87, 40.79], [-8.27, 1.94, 38.41], [-6.99, -4.83, 35.97], [-8.29, 1.92, 33.63], [-7.41, -2.6, 43.04], [-9.0, -2.93, 40.79], [-7.4, -2.6, 38.41], [-9.02, -2.89, 36.01], [-7.43, -2.51, 33.64], [-9.44, -0.66, 43.04], [-11.02, -0.98, 40.79], [-9.43, -0.66, 38.41], [-11.03, -0.95, 36.02], [-9.41, -0.62, 33.71], [-8.57, -5.2, 43.04], [-1.48, 0.97, 40.79], [-8.56, -5.2, 38.41], [-1.43, 0.99, 36.06], [-8.59, -5.1, 33.55], [-1.92, 3.23, 43.04], [-3.5, 2.91, 40.79], [-1.91, 3.23, 38.41], [-3.49, 2.92, 36.05], [-1.96, 3.29, 33.67], [-3.94, 5.18, 43.04], [-2.63, -1.63, 40.79], [-3.93, 5.18, 38.41], [-2.65, -1.67, 36.03], [-4.0, 5.18, 33.66], [-3.07, 0.64, 43.04], [-4.66, 0.32, 40.79], [-3.06, 0.64, 38.41], [-4.66, 0.27, 36.06], [-3.01, 0.66, 33.85], [-5.1, 2.59, 43.04], [-6.68, 2.26, 40.79], [-5.09, 2.59, 38.41], [-6.7, 2.24, 36.04], [-5.1, 2.45, 33.73], [-4.23, -1.96, 43.04], [-5.82, -2.28, 40.79], [-4.22, -1.96, 38.41], [-5.8, -2.31, 36.02], [-4.2, -2.04, 33.55], [-6.26, -0.01, 43.04], [-7.84, -0.33, 40.79], [-6.25, -0.01, 38.41], [-7.85, -0.33, 36.08], [-6.27, -0.06, 33.71]], "relaxed_positions_A": [[-7.29, -0.69, 7.36], [-2.46, 1.17, 8.73], [-9.86, -3.13, 8.52], [-2.87, 5.16, 9.3], [-4.47, 0.78, 10.26], [-8.82, -3.77, 10.58], [-7.39, -1.92, 11.29], [-2.88, 0.03, 11.92], [-1.46, 1.92, 12.45], [-2.89, 3.94, 13.24], [-9.95, -0.6, 13.89], [-8.68, -5.14, 14.54], [-7.23, -3.12, 15.34], [-8.68, -1.25, 15.83], [-1.62, 0.69, 16.48], [-2.89, 2.64, 17.13], [-10.13, -1.99, 17.62], [-8.68, -6.45, 18.42], [-4.16, 1.98, 19.07], [-8.68, -2.56, 19.72], [-7.23, -0.54, 20.52], [-2.89, 1.33, 21.01], [-1.62, 3.27, 21.66], [-2.89, 5.22, 22.31], [-4.34, 0.59, 22.8], [-8.68, -3.87, 23.6], [-7.06, -1.93, 24.25], [-2.89, 0.02, 24.9], [-1.45, 2.04, 25.7], [-2.89, 3.91, 26.19], [-10.3, -0.64, 26.84], [-8.73, -5.24, 27.53], [-4.3, 3.21, 28.02], [-8.87, -1.43, 29.01], [-1.53, 0.53, 29.29], [-2.4, 3.04, 29.81], [-11.12, -0.76, 31.82], [-7.91, -0.4, 31.53], [-4.47, 0.15, 31.82], [-9.14, -2.67, 31.48], [-1.51, -0.69, 7.36], [-8.24, 1.17, 8.73], [-6.97, 3.36, 8.52], [-5.76, -1.33, 9.3], [-10.25, 0.78, 10.26], [-5.93, 2.71, 10.58], [-4.49, 4.57, 11.29], [-8.66, 0.03, 11.92], [-7.24, 1.92, 12.45], [-5.79, -2.54, 13.24], [-4.16, -0.6, 13.89], [-5.79, 1.35, 14.54], [-4.34, 3.37, 15.34], [-2.89, -1.25, 15.83], [-7.41, 0.69, 16.48], [-5.79, -3.85, 17.13], [-4.34, -1.99, 17.62], [-5.79, 0.04, 18.42], [-7.06, -4.51, 19.07], [-5.79, 3.93, 19.72], [-1.45, -0.54, 20.52], [-8.68, 1.33, 21.01], [-4.51, -3.22, 21.66], [-5.79, -1.27, 22.31], [-10.13, 0.59, 22.8], [-5.79, 2.62, 23.6], [-4.16, 4.56, 24.25], [-8.68, 0.02, 24.9], [-7.23, 2.04, 25.7], [-5.79, -2.58, 26.19], [-4.51, -0.64, 26.84], [-5.69, 1.34, 27.45], [-7.39, -3.28, 27.82], [-3.16, -1.49, 28.94], [-7.17, 0.74, 29.35], [-5.34, -3.25, 29.42], [-5.35, 3.89, 31.67], [-1.55, 1.24, 31.59], [-6.92, -4.04, 31.63], [-6.48, 1.65, 31.51], [-8.31, 1.92, 43.03], [-7.0, -4.89, 40.78], [-8.3, 1.92, 38.4], [-7.0, -4.85, 36.02], [-8.27, 1.83, 33.66], [-7.44, -2.62, 43.03], [-9.02, -2.94, 40.78], [-7.43, -2.62, 38.4], [-9.03, -2.9, 36.04], [-7.43, -2.49, 33.68], [-9.46, -0.68, 43.03], [-11.05, -1.0, 40.78], [-9.45, -0.68, 38.4], [-11.06, -0.97, 36.07], [-9.43, -0.65, 33.73], [-8.6, -5.22, 43.03], [-1.5, 0.95, 40.78], [-8.58, -5.22, 38.4], [-1.47, 0.96, 36.09], [-8.58, -5.12, 33.63], [-1.94, 3.22, 43.03], [-3.53, 2.9, 40.78], [-1.93, 3.22, 38.4], [-3.51, 2.87, 36.07], [-1.95, 3.28, 33.66], [-3.97, 5.16, 43.03], [-2.66, -1.65, 40.78], [-3.96, 5.16, 38.4], [-2.66, -1.7, 36.05], [-4.07, 5.15, 33.69], [-3.1, 0.62, 43.03], [-4.68, 0.3, 40.78], [-3.09, 0.62, 38.4], [-4.67, 0.24, 36.09], [-2.98, 0.62, 33.83], [-5.12, 2.57, 43.03], [-6.71, 2.25, 40.78], [-5.11, 2.57, 38.4], [-6.7, 2.19, 36.06], [-5.11, 2.36, 33.73], [-4.26, -1.97, 43.03], [-5.84, -2.29, 40.78], [-4.24, -1.97, 38.4], [-5.82, -2.32, 36.05], [-4.24, -2.03, 33.6], [-6.28, -0.03, 43.03], [-7.86, -0.35, 40.78], [-6.27, -0.03, 38.4], [-7.87, -0.35, 36.08], [-6.29, -0.1, 33.72]], "largest_force_eV_per_A": 0.047}, "notes_on_the_results": {"warnings": ["r²SCAN all but closes CuInSe₂'s gap, so its edges are less sure.", "The Fermi level has reached r²SCAN's own valence band, whose carriers hold it back, so the barriers are less sure. The edges are read just behind the relaxed atoms.", "The joined cell has rearranged, moving an atom of Cu in CuInSe₂ by 2.6 Å, and another search could end elsewhere.", "The crystals have begun to react or mix, and the values include that. These atoms have lost at least half of their shortest bonds to their own crystal, and are bonded to the other: 1 Se of CuInSe₂ (from In to Nb), 1 Cu of CuInSe₂ (from Se to Nb) and 1 Se of CuInSe₂ (from Cu to Nb).", "Alone, the slab of CuInSe₂ has rearranged, moving an atom of Cu by 1.2 Å. Its bare levels are that slab's, and the work is measured against it."]}, "run_times": ["structure search with the learned potential PET-MAD and D3 (130 atoms): 279 s on 16 vCPUs (AMD EPYC).", "r²SCAN+rVV10 potentials and edges of a bulk crystal in our DFT code (8 atoms): 10 s on 16 vCPUs (AMD EPYC).", "HSE06 band edges of a bulk crystal in our DFT code (8 atoms): 13 s on 16 vCPUs (AMD EPYC).", "r²SCAN+rVV10 relaxation of a slab in our DFT code, 5 runs (50 to 130 atoms): 31 to 504 s each on 16 vCPUs (AMD EPYC).", "r²SCAN+rVV10 single point of a slab in our DFT code, 2 runs (130 atoms): 467 to 519 s each on 60 vCPUs (Intel Xeon).", "r²SCAN+rVV10 single point of a slab in our DFT code, 3 runs (50 to 80 atoms): 47 to 316 s each on 16 vCPUs (AMD EPYC, Intel Xeon)."]}